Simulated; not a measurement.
{"formula": "La5Au2C2", "space_group": "Pbam", "property": "magnetic ground state among collinear orders", "method": {"name": "r²SCAN", "program": "dft", "known_error": "On metals with no moment on V to Ni or in an f shell in our tests, it told rightly whether a magnet has a net moment or is an antiferromagnet in 4 of 7, gave moments to 7 of 18 that have no magnetic order, and made weak magnets' moments several times too large. Its competing phases and elements may have used any of our builds. Put on one zero, their energies agreed within 0.13 meV per atom in nine of ten, but about one magnetic run in fifty ended in another state."}, "notes": ["The moments are spins alone, and a site's is that within a sphere whose radius is about 0.4 of its atom's shortest bond.", "A label such as La1 counts that element's sites, in the structure's order.", "The values with spin–orbit coupling rest on a further run, with no atom moved and the spins started along c. All the others leave it out.", "The polarisation is averaged over about 0.1 eV.", "r²SCAN can give a metal moments that are too large, or that the real one lacks, and can choose the wrong order."], "caution": "Some of these results are doubtful; see the notes after them.", "values": {"magnetic_order": "ferromagnetic", "kind_of_order_is_decided_in_this_method": false, "net_moment_μB_per_formula_unit": 0.81, "magnetisation_T": 0.04, "site_moments_μB": {"La1": 0.14, "La3": 0.05}, "spin_polarisation_at_fermi_level_percent": 1, "with_spin_orbit": {"net_spin_moment_μB_per_formula_unit": 0.81}, "without_it_on_the_same_k_points": {"net_spin_moment_μB_per_formula_unit": 0.81}, "list_of_orders": [{"order": "spins opposed in half of the La1–La1 pairs at 7.98 Å", "energy_meV_per_magnetic_atom": -0.1}, {"order": "parallel spins", "energy_meV_per_magnetic_atom": 0}, {"order": "no moments", "energy_meV_per_magnetic_atom": 73}]}, "structure": {"cell": {"a": 8.831, "b": 13.303, "c": 4.035}, "sites": [["La", "2a", 0, 0, 0], ["La", "4g", 0.168, 0.2957, 0], ["La", "4h", 0.1561, 0.5634, 0.5], ["Au", "4h", 0.0444, 0.8266, 0.5], ["C", "4g", 0.0397, 0.4548, 0]], "relaxed_in": "r²SCAN", "starting_structure": "a guess, made by putting other elements into another crystal's structure, and relaxing or resizing it with learned potentials"}, "ground_state": {"method": "r²SCAN", "program": "dft", "energy_above_hull_meV_per_atom": 0}, "notes_on_the_results": {"notes": ["By their coarse meshes of k-points, the list's energies can be several meV off.", "The magnetic order is undecided, since the lowest states are too close to rank with confidence. One of them has opposed spins and no net moment, and the values are for another.", "No state is clearly lower than this one, of those found from seven collinear starts. The list's distances and energies, per magnetic atom, are from rougher runs with fewer k-points, on the structure relaxed from parallel spins. With the two compared states relaxed and with the full k-points, none of them lies lower. Most of the moment lies outside the spheres of the atoms that count as magnetic, so these energies aren't couplings between those atoms' spins. One rougher run, whose opposed spins are slight within the atomic spheres, ended 1.3 meV per magnetic atom above parallel spins, and isn't counted among the other states. The atoms that count as magnetic here are 1/5 of the La."]}}